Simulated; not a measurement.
{"material": "Pnma BaCl₂(001) on Pm-3m SrTiO₃(100)", "family": "junctions of semiconductors and insulators", "design": {"substrate": "SrTiO3", "film": "BaCl2", "fit": 1}, "method": "One abrupt interface between two stoichiometric slabs in vacuum, at 0 K, with the film strained to the substrate. Indices are on the axes of each space group's standard setting. Each crystal was relaxed beforehand in r²SCAN+rVV10 in VASP. The learned potential PET-MAD ranked its faces and endings, and with D3 chose the arrangement, and but for magnetic metals and some other magnets set the film's thinning and inner displacements and each slab's far face, which DFT holds as they are. r²SCAN+rVV10 in our DFT code (PAW, 480 eV, dipole correction) relaxed up to 6 Å on each side of the interface, and the same atoms of each slab alone, for up to three pairs of endings. The values are those of the pair with the highest work of separation less the cost of its two cuts, which is the potential's less what the bare slabs gain in DFT. Band edges are those of the unstrained bulk crystals in HSE06, plus any spin–orbit shift from r²SCAN in VASP, lined up by the atoms' potentials in each slab's middle, and followed to the interface along any field there.", "check_against_measurements": {"summary": "The valence offsets were compared with published measurements on 103 pairs, whatever face was measured, and the conduction offsets on 40, many of them derived from measured gaps. They were 0.91 and 0.93 eV off (root mean square). Half of the valence offsets were within 0.38 eV, but 19 missed by over 1 eV, and the worst by 3.9 eV. Sorted afterwards, those with a face that is said to be made neutral by a partly filled plane, or with a warning of a field, did no better than predicting no change, and those with a gap of over 6 eV were about 1.2 eV off. The work and the dipole are unchecked. About a fifth of the library was added after this comparison: most of its magnets, ordered alloys and semimetals, every crystal of over 24 atoms, and those with Pr, Nd or a noble gas.", "properties": {"valence offset": {"bar": "missed, with a mean error in a change of 0.92 eV, against a bar of 0.35 and 1.76 for predicting no change", "least_change_taken_as_resolved": "0.95 eV"}, "conduction offset": {"bar": "missed, with a mean error in a change of 0.70 eV, against a bar of 0.35 and 1.42 for predicting no change", "least_change_taken_as_resolved": "0.95 eV"}}}, "warnings": ["Nothing tests how far the two crystals would react in time, or whether this interface could be grown. Other faces, endings or oxygen contents can give very different values."], "caution": "Some of these results are doubtful; see the notes after them.", "substrate": {"formula": "SrTiO3", "space_group": "Pm-3m", "lattice_lengths_A": [3.902, 3.902, 3.902], "face": "(100)", "cells_in_the_ending": 1, "outer_planes_before_relaxing": "TiO₂, SrO at 2.0 Å", "on_the_relaxed_bare_face": "each element's outermost atom lies at a depth of 0.0 Å for O, 0.1 Å for Ti and 1.8 Å for Sr", "hse06_gap_eV": 3.34, "r2scan_rvv10_gap_without_spin_orbit_coupling_eV": 2.27, "spin_orbit_coupling_included": true, "bare_ionisation_energy_eV": 7.16, "bare_electron_affinity_eV": 3.83}, "film": {"formula": "BaCl2", "space_group": "Pnma", "lattice_lengths_A": [7.823, 4.708, 9.422], "face": "(001)", "cells_in_the_ending": 1, "outer_planes_before_relaxing": "Cl, Ba at 0.5 Å, Cl at 1.0 Å, Cl at 2.3 Å", "on_the_relaxed_bare_face": "each element's outermost atom lies at a depth of 0.0 Å for Cl and 0.7 Å for Ba", "note": "The lattice lengths are the unstrained crystal's, and the bare levels the strained film's.", "hse06_gap_eV": 6.25, "r2scan_rvv10_gap_without_spin_orbit_coupling_eV": 5.46, "spin_orbit_coupling_included": true, "bare_ionisation_energy_eV": 7.32, "bare_electron_affinity_eV": 1.06}, "fit": "3 cells of BaCl₂(001) on 7 of SrTiO₃(100), with [1-10] along [012], in 106.6 Å² and 247 atoms; the film is strained by +0.9% and −4.4% in the plane and +1.7% along its normal", "values": {"valence_offset_eV": -0.37, "conduction_offset_eV": 2.55, "work_of_separation_J_per_m2": 0.78, "shortest_distance_across_A": 2.45, "interface_dipole_eV": -0.21, "alignment": "straddling (type I), with the lower conduction edge in SrTiO₃ and the higher valence edge in SrTiO₃"}, "standard_errors": {}, "definitions": {"valence_offset_eV": "The film's valence edge less the substrate's.", "conduction_offset_eV": "The film's conduction edge less the substrate's.", "work_of_separation_J_per_m2": "The energy to part the interface into two relaxed slabs, with the film still strained.", "shortest_distance_across_A": "The shortest distance between an atom of the substrate and one of the film.", "interface_dipole_eV": "How far joining raises the film's levels against the substrate's, from where a common vacuum level puts them."}, "search": ["the learned potential PET-MAD, with D3's dispersion, relaxed 32 placings of 2 pairs of endings, and has a work of separation of 0.81 J/m² for this one", "SrTiO₃ ends, before relaxing and in one cell of its face, in TiO₂, SrO at 2.0 Å", "BaCl₂ ends, before relaxing and in one cell of its face, in Cl, Ba at 0.5 Å, Cl at 1.0 Å, Cl at 2.3 Å"], "other_endings": ["in the same DFT with SrTiO₃ ending in SrO, TiO₂ at 2.0 Å, which ranks 0.21 J/m² behind: valence offset −1.79 eV, conduction offset +1.13 eV, dipole +0.94 eV and work of separation 0.58 J/m², with a bare ionisation energy of 4.59 eV for SrTiO₃ and Ba–O nearest across (its joined cell's furthest atom, of Cl, moved 0.46 Å)"], "bonding": "shortest distance across 2.45 Å (Cl–Ti, the film's atom first); contacts within 1.17 times their covalent radii and 0.7 Å of both atoms' shortest: Cl–Ti 5.6 per nm² at 2.45–2.76 Å, Ba–O 9.4 per nm² at 2.68–3.19 Å", "structure": {"cell_A": [[3.902, 7.804, 0.0], [-11.706, 3.902, 0.0], [0.0, 0.0, 50.4]], "symbols": "Sr O Ti O O Sr O Ti O O Sr O Ti O O Sr O Ti O O Sr O Ti O O Sr O Ti O O Sr O Ti O O Sr O Ti O O Sr O Ti O O Sr O Ti O O Sr O Ti O O Sr O Ti O O Sr O Ti O O Sr O Ti O O Sr O Ti O O Sr O Ti O O Sr O Ti O O Sr O Ti O O Sr O Ti O O Sr O Ti O O Sr O Ti O O Sr O Ti O O Sr O Ti O O Sr O Ti O O Sr O Ti O O Sr O Ti O O Sr O Ti O O Sr O Ti O O Sr O Ti O O Sr O Ti O O Sr O Ti O O Sr O Ti O O Sr O Ti O O Sr O Ti O O Sr O Ti O O Cl Ba Cl Cl Ba Cl Cl Ba Cl Cl Ba Cl Cl Ba Cl Cl Ba Cl Cl Ba Cl Cl Ba Cl Cl Ba Cl Cl Ba Cl Cl Ba Cl Cl Ba Cl Cl Ba Cl Cl Ba Cl Cl Ba Cl Cl Ba Cl Cl Ba Cl Cl Ba Cl Cl Ba Cl Cl Ba Cl Cl Ba Cl Cl Ba Cl Cl Ba Cl Cl Ba Cl", "substrate_atoms": 175, "positions_from_the_learned_potential_A": [[-7.8, 3.9, 6.74], [-5.86, 5.85, 6.53], [-5.85, 5.85, 8.43], [-7.81, 5.85, 8.48], [-5.85, 3.9, 8.48], [-7.8, 3.9, 10.48], [-5.85, 5.85, 10.44], [-5.85, 5.85, 12.38], [-7.8, 5.85, 12.38], [-5.85, 3.9, 12.38], [-7.8, 3.9, 14.33], [-5.85, 5.85, 14.33], [-5.85, 5.85, 16.28], [-7.8, 5.85, 16.28], [-5.85, 3.9, 16.28], [-7.8, 3.9, 18.23], [-5.85, 5.85, 18.23], [-5.88, 5.83, 20.11], [-7.78, 5.88, 20.14], [-5.85, 3.91, 20.14], [-7.83, 3.87, 22.16], [-5.83, 5.82, 22.1], [-5.85, 5.77, 23.91], [-7.73, 5.88, 24.12], [-5.76, 3.94, 24.17], [-7.8, 7.81, 6.74], [-5.86, 9.75, 6.53], [-5.85, 9.76, 8.43], [-7.81, 9.75, 8.48], [-5.85, 7.8, 8.48], [-7.8, 7.8, 10.48], [-5.85, 9.75, 10.44], [-5.85, 9.76, 12.38], [-7.8, 9.76, 12.38], [-5.85, 7.8, 12.38], [-7.8, 7.8, 14.33], [-5.85, 9.76, 14.33], [-5.85, 9.76, 16.28], [-7.8, 9.76, 16.28], [-5.85, 7.8, 16.28], [-7.8, 7.8, 18.23], [-5.85, 9.76, 18.23], [-5.9, 9.73, 20.16], [-7.79, 9.75, 20.1], [-5.82, 7.81, 20.18], [-7.83, 7.78, 22.15], [-5.99, 9.72, 22.14], [-5.89, 9.74, 24.02], [-7.76, 9.78, 24.34], [-5.85, 7.82, 24.1], [-3.9, 3.9, 6.74], [-1.95, 5.85, 6.53], [-1.95, 5.85, 8.43], [-3.9, 5.85, 8.48], [-1.95, 3.9, 8.48], [-3.9, 3.9, 10.48], [-1.95, 5.85, 10.44], [-1.95, 5.85, 12.38], [-3.9, 5.85, 12.38], [-1.95, 3.9, 12.38], [-3.9, 3.9, 14.33], [-1.95, 5.85, 14.33], [-1.95, 5.85, 16.28], [-3.9, 5.85, 16.28], [-1.95, 3.9, 16.28], [-3.9, 3.9, 18.23], [-1.95, 5.85, 18.23], [-2.0, 5.84, 20.18], [-3.9, 5.85, 20.12], [-1.91, 3.9, 20.2], [-3.9, 3.86, 22.18], [-2.07, 5.9, 22.08], [-2.01, 5.82, 23.99], [-3.9, 5.86, 24.1], [-1.96, 3.98, 23.93], [-3.9, 7.81, 6.74], [-1.95, 9.75, 6.53], [-5.85, 1.95, 8.43], [-3.9, 9.75, 8.48], [-1.95, 7.8, 8.48], [-3.9, 7.8, 10.48], [-1.95, 9.75, 10.44], [-1.95, 9.76, 12.38], [-3.9, 9.76, 12.38], [-1.95, 7.8, 12.38], [-3.9, 7.8, 14.33], [-1.95, 9.76, 14.33], [-1.95, 9.76, 16.28], [-3.9, 9.76, 16.28], [-1.95, 7.8, 16.28], [-3.9, 7.8, 18.23], [-1.95, 9.76, 18.23], [-1.98, 9.75, 20.18], [-3.89, 9.76, 20.25], [-1.93, 7.83, 20.18], [-3.93, 7.79, 22.18], [-5.72, 2.05, 22.14], [-2.06, 9.67, 24.05], [-3.88, 9.78, 23.86], [-1.92, 7.87, 23.91], [-11.7, 3.9, 6.74], [-9.76, 5.85, 6.53], [-9.75, 5.85, 8.43], [-0.0, 1.95, 8.48], [-9.76, 3.9, 8.48], [-11.7, 3.9, 10.48], [-9.76, 5.85, 10.44], [-9.76, 5.85, 12.38], [-0.0, 1.95, 12.38], [-9.76, 3.9, 12.38], [0.0, 0.0, 14.33], [-9.76, 5.85, 14.33], [-9.76, 5.85, 16.28], [-0.0, 1.95, 16.28], [-9.76, 3.9, 16.28], [0.0, 0.0, 18.23], [-9.76, 5.85, 18.23], [-9.78, 5.83, 20.16], [0.02, 1.94, 20.22], [-9.72, 3.9, 20.18], [3.87, 7.78, 22.2], [-9.63, 5.87, 22.1], [-9.8, 5.77, 23.96], [0.08, 1.95, 23.89], [-9.73, 3.92, 23.94], [0.0, 3.9, 6.74], [1.95, 5.85, 6.53], [1.95, 5.85, 8.43], [-0.0, 5.85, 8.48], [-9.76, 7.8, 8.48], [0.0, 3.9, 10.48], [1.95, 5.85, 10.44], [1.95, 5.85, 12.38], [-0.0, 5.85, 12.38], [1.95, 3.9, 12.38], [0.0, 3.9, 14.33], [1.95, 5.85, 14.33], [1.95, 5.85, 16.28], [-0.0, 5.85, 16.28], [1.95, 3.9, 16.28], [0.0, 3.9, 18.23], [1.95, 5.85, 18.23], [1.92, 5.84, 20.16], [0.02, 5.87, 20.23], [1.95, 3.92, 20.19], [-0.04, 3.86, 22.16], [2.12, 5.92, 22.13], [1.82, 5.77, 23.99], [0.01, 5.87, 23.76], [-9.67, 7.82, 23.99], [0.0, 7.81, 6.74], [-1.95, 1.95, 6.53], [-1.95, 1.95, 8.43], [-3.9, 1.95, 8.48], [1.95, 7.8, 8.48], [0.0, 7.8, 10.48], [-1.95, 1.95, 10.44], [-1.95, 1.95, 12.38], [-3.9, 1.95, 12.38], [1.95, 7.8, 12.38], [0.0, 7.8, 14.33], [-1.95, 1.95, 14.33], [-1.95, 1.95, 16.28], [-3.9, 1.95, 16.28], [1.95, 7.8, 16.28], [0.0, 7.8, 18.23], [-1.95, 1.95, 18.23], [-1.99, 1.93, 20.15], [-3.88, 1.97, 20.13], [1.97, 7.81, 20.15], [-0.05, 7.81, 22.15], [-2.03, 1.89, 22.15], [-2.0, 1.9, 24.02], [-3.82, 2.03, 24.27], [2.03, 7.84, 24.22], [-6.73, 4.66, 43.87], [-0.39, 5.67, 43.15], [-3.03, 4.12, 43.06], [-2.44, 7.15, 41.47], [-5.06, 5.64, 41.17], [0.98, 6.49, 40.5], [-2.26, 4.51, 39.08], [-1.77, 7.58, 38.54], [-5.65, 5.22, 38.06], [0.21, 6.04, 36.73], [-3.68, 3.68, 36.25], [-3.18, 6.74, 35.73], [-6.43, 4.79, 34.26], [-0.42, 5.63, 33.74], [-3.05, 4.09, 33.27], [-2.4, 7.17, 31.93], [-5.03, 5.63, 31.45], [0.91, 6.45, 30.95], [-2.46, 4.52, 29.54], [-1.86, 7.66, 29.0], [-6.02, 5.52, 27.86], [1.32, 5.53, 26.42], [-3.93, 3.79, 26.42], [-1.91, 6.09, 26.44], [-9.33, 8.56, 43.87], [-3.0, 9.57, 43.15], [-5.63, 8.03, 43.06], [-8.95, 3.24, 41.47], [-7.66, 9.54, 41.17], [-5.52, 2.58, 40.5], [-4.86, 8.41, 39.08], [-8.27, 3.68, 38.54], [-8.25, 9.12, 38.06], [-6.3, 2.14, 36.73], [-6.28, 7.58, 36.25], [-5.78, 10.64, 35.73], [-9.03, 8.69, 34.26], [-3.02, 9.53, 33.74], [-5.65, 7.99, 33.27], [-8.91, 3.27, 31.93], [-7.63, 9.53, 31.45], [-5.57, 2.64, 30.78], [-4.79, 8.41, 29.65], [-8.22, 3.65, 28.94], [-8.34, 9.0, 28.7], [-2.35, 9.69, 26.65], [-7.62, 7.67, 26.12], [-5.63, 9.95, 26.56], [-0.23, 8.56, 43.87], [-9.5, 5.67, 43.15], [-0.43, 0.22, 43.06], [0.16, 3.24, 41.47], [-2.46, 1.74, 41.17], [-8.12, 6.49, 40.5], [-11.37, 4.51, 39.08], [0.83, 3.68, 38.54], [-3.05, 1.32, 38.06], [-8.9, 6.04, 36.73], [2.83, 7.58, 36.25], [-0.57, 2.83, 35.73], [0.07, 8.69, 34.26], [-9.53, 5.63, 33.74], [-0.45, 0.19, 33.27], [0.2, 3.27, 31.93], [-2.42, 1.73, 31.45], [-8.06, 6.38, 30.95], [-11.3, 4.54, 29.58], [0.58, 3.76, 28.9], [-3.11, 1.09, 28.44], [-9.69, 5.64, 26.72], [3.41, 7.64, 26.64], [-1.16, 2.7, 26.43]], "relaxed_positions_A": [[-7.8, 3.9, 6.74], [-5.86, 5.85, 6.53], [-5.85, 5.85, 8.43], [-7.81, 5.85, 8.48], [-5.85, 3.9, 8.48], [-7.8, 3.9, 10.48], [-5.85, 5.85, 10.44], [-5.85, 5.85, 12.38], [-7.8, 5.85, 12.38], [-5.85, 3.9, 12.38], [-7.8, 3.9, 14.33], [-5.85, 5.85, 14.33], [-5.85, 5.85, 16.28], [-7.8, 5.85, 16.28], [-5.85, 3.9, 16.28], [-7.8, 3.9, 18.23], [-5.85, 5.85, 18.23], [-5.87, 5.82, 20.12], [-7.78, 5.88, 20.14], [-5.86, 3.92, 20.14], [-7.82, 3.87, 22.17], [-5.84, 5.82, 22.12], [-5.85, 5.77, 23.92], [-7.73, 5.89, 24.12], [-5.76, 3.94, 24.17], [-7.8, 7.81, 6.74], [-5.86, 9.75, 6.53], [-5.85, 9.76, 8.43], [-7.81, 9.75, 8.48], [-5.85, 7.8, 8.48], [-7.8, 7.8, 10.48], [-5.85, 9.75, 10.44], [-5.85, 9.76, 12.38], [-7.8, 9.76, 12.38], [-5.85, 7.8, 12.38], [-7.8, 7.8, 14.33], [-5.85, 9.76, 14.33], [-5.85, 9.76, 16.28], [-7.8, 9.76, 16.28], [-5.85, 7.8, 16.28], [-7.8, 7.8, 18.23], [-5.85, 9.76, 18.23], [-5.9, 9.73, 20.17], [-7.79, 9.76, 20.1], [-5.83, 7.81, 20.18], [-7.82, 7.78, 22.15], [-5.99, 9.72, 22.15], [-5.89, 9.74, 24.03], [-7.77, 9.78, 24.34], [-5.85, 7.82, 24.11], [-3.9, 3.9, 6.74], [-1.95, 5.85, 6.53], [-1.95, 5.85, 8.43], [-3.9, 5.85, 8.48], [-1.95, 3.9, 8.48], [-3.9, 3.9, 10.48], [-1.95, 5.85, 10.44], [-1.95, 5.85, 12.38], [-3.9, 5.85, 12.38], [-1.95, 3.9, 12.38], [-3.9, 3.9, 14.33], [-1.95, 5.85, 14.33], [-1.95, 5.85, 16.28], [-3.9, 5.85, 16.28], [-1.95, 3.9, 16.28], [-3.9, 3.9, 18.23], [-1.95, 5.85, 18.23], [-1.99, 5.84, 20.19], [-3.91, 5.85, 20.12], [-1.92, 3.9, 20.2], [-3.9, 3.86, 22.19], [-2.07, 5.91, 22.09], [-2.0, 5.82, 24.01], [-3.9, 5.86, 24.1], [-1.96, 3.98, 23.93], [-3.9, 7.81, 6.74], [-1.95, 9.75, 6.53], [-5.85, 1.95, 8.43], [-3.9, 9.75, 8.48], [-1.95, 7.8, 8.48], [-3.9, 7.8, 10.48], [-1.95, 9.75, 10.44], [-1.95, 9.76, 12.38], [-3.9, 9.76, 12.38], [-1.95, 7.8, 12.38], [-3.9, 7.8, 14.33], [-1.95, 9.76, 14.33], [-1.95, 9.76, 16.28], [-3.9, 9.76, 16.28], [-1.95, 7.8, 16.28], [-3.9, 7.8, 18.23], [-1.95, 9.76, 18.23], [-1.97, 9.74, 20.19], [-3.89, 9.76, 20.25], [-1.94, 7.83, 20.18], [-3.94, 7.79, 22.2], [-5.72, 2.05, 22.14], [-2.06, 9.67, 24.06], [-3.88, 9.78, 23.86], [-1.92, 7.87, 23.9], [-11.7, 3.9, 6.74], [-9.76, 5.85, 6.53], [-9.75, 5.85, 8.43], [-0.0, 1.95, 8.48], [-9.76, 3.9, 8.48], [-11.7, 3.9, 10.48], [-9.76, 5.85, 10.44], [-9.76, 5.85, 12.38], [0.0, 1.95, 12.38], [-9.76, 3.9, 12.38], [0.0, 0.0, 14.33], [-9.76, 5.85, 14.33], [-9.76, 5.85, 16.28], [0.0, 1.95, 16.28], [-9.76, 3.9, 16.28], [0.0, 0.0, 18.23], [-9.76, 5.85, 18.23], [-9.77, 5.83, 20.17], [0.01, 1.94, 20.22], [-9.73, 3.9, 20.19], [3.87, 7.78, 22.19], [-9.62, 5.87, 22.1], [-9.81, 5.77, 23.97], [0.08, 1.94, 23.88], [-9.73, 3.92, 23.94], [0.0, 3.9, 6.74], [1.95, 5.85, 6.53], [1.95, 5.85, 8.43], [-0.0, 5.85, 8.48], [-9.76, 7.8, 8.48], [0.0, 3.9, 10.48], [1.95, 5.85, 10.44], [1.95, 5.85, 12.38], [0.0, 5.85, 12.38], [1.95, 3.9, 12.38], [0.0, 3.9, 14.33], [1.95, 5.85, 14.33], [1.95, 5.85, 16.28], [0.0, 5.85, 16.28], [1.95, 3.9, 16.28], [0.0, 3.9, 18.23], [1.95, 5.85, 18.23], [1.93, 5.84, 20.17], [0.02, 5.87, 20.23], [1.95, 3.92, 20.18], [-0.04, 3.86, 22.17], [2.12, 5.91, 22.14], [1.82, 5.77, 24.0], [0.01, 5.87, 23.76], [-9.66, 7.82, 24.0], [0.0, 7.81, 6.74], [-1.95, 1.95, 6.53], [-1.95, 1.95, 8.43], [-3.9, 1.95, 8.48], [1.95, 7.8, 8.48], [0.0, 7.8, 10.48], [-1.95, 1.95, 10.44], [-1.95, 1.95, 12.38], [-3.9, 1.95, 12.38], [1.95, 7.8, 12.38], [0.0, 7.8, 14.33], [-1.95, 1.95, 14.33], [-1.95, 1.95, 16.28], [-3.9, 1.95, 16.28], [1.95, 7.8, 16.28], [0.0, 7.8, 18.23], [-1.95, 1.95, 18.23], [-1.98, 1.93, 20.16], [-3.88, 1.97, 20.13], [1.96, 7.81, 20.15], [-0.05, 7.81, 22.16], [-2.03, 1.89, 22.16], [-2.0, 1.9, 24.03], [-3.82, 2.03, 24.27], [2.03, 7.84, 24.22], [-6.73, 4.66, 43.87], [-0.4, 5.66, 43.14], [-3.03, 4.12, 43.06], [-2.45, 7.14, 41.46], [-5.07, 5.64, 41.17], [0.98, 6.48, 40.5], [-2.27, 4.51, 39.08], [-1.77, 7.58, 38.54], [-5.66, 5.22, 38.06], [0.2, 6.04, 36.72], [-3.68, 3.68, 36.25], [-3.18, 6.73, 35.73], [-6.43, 4.78, 34.26], [-0.43, 5.63, 33.74], [-3.05, 4.09, 33.27], [-2.4, 7.17, 31.93], [-5.03, 5.63, 31.45], [0.92, 6.45, 30.94], [-2.46, 4.51, 29.54], [-1.87, 7.67, 29.0], [-6.02, 5.52, 27.84], [1.31, 5.52, 26.42], [-3.92, 3.78, 26.43], [-1.9, 6.09, 26.45], [-9.33, 8.56, 43.87], [-3.0, 9.57, 43.14], [-5.63, 8.02, 43.06], [-8.95, 3.24, 41.46], [-7.67, 9.54, 41.17], [-5.52, 2.58, 40.5], [-4.87, 8.41, 39.08], [-8.28, 3.67, 38.54], [-8.26, 9.12, 38.06], [-6.3, 2.13, 36.72], [-6.28, 7.58, 36.25], [-5.78, 10.64, 35.73], [-9.03, 8.68, 34.26], [-3.03, 9.53, 33.74], [-5.65, 7.99, 33.27], [-8.91, 3.27, 31.93], [-7.63, 9.53, 31.45], [-5.58, 2.64, 30.74], [-4.8, 8.41, 29.67], [-8.22, 3.65, 28.94], [-8.33, 9.0, 28.7], [-2.35, 9.69, 26.66], [-7.63, 7.68, 26.12], [-5.63, 9.95, 26.56], [-0.23, 8.56, 43.87], [-9.5, 5.66, 43.14], [-0.43, 0.22, 43.06], [0.16, 3.24, 41.46], [-2.46, 1.74, 41.17], [-8.13, 6.48, 40.5], [-11.37, 4.51, 39.08], [0.83, 3.67, 38.54], [-3.05, 1.31, 38.06], [-8.9, 6.04, 36.72], [2.83, 7.58, 36.25], [-0.58, 2.83, 35.73], [0.07, 8.68, 34.26], [-9.53, 5.63, 33.74], [-0.45, 0.18, 33.27], [0.2, 3.27, 31.93], [-2.43, 1.73, 31.45], [-8.06, 6.38, 30.93], [-11.31, 4.54, 29.6], [0.59, 3.76, 28.91], [-3.11, 1.08, 28.43], [-9.69, 5.62, 26.72], [3.39, 7.64, 26.67], [-1.14, 2.71, 26.42]], "largest_force_eV_per_A": 0.01}, "notes_on_the_results": {"warnings": ["The joined cell has rearranged, moving an atom of Cl in BaCl₂ by 1.5 Å, and another search could end elsewhere."]}, "run_times": ["structure search with the learned potential PET-MAD and D3 (247 atoms): 501 s on 16 vCPUs (Intel Xeon).", "r²SCAN+rVV10 potentials and edges of a bulk crystal in our DFT code, 2 runs (5 to 12 atoms): 4 s each on 16 vCPUs (AMD EPYC).", "HSE06 band edges of a bulk crystal in our DFT code, 2 runs (5 to 12 atoms): 5 to 7 s each on 16 vCPUs (AMD EPYC, Intel Xeon).", "r²SCAN+rVV10 relaxation of a slab in our DFT code, 5 runs (72 to 247 atoms): 43 to 1,123 s each on 16 vCPUs (AMD EPYC, Intel Xeon).", "r²SCAN+rVV10 single point of a slab in our DFT code, 5 runs (72 to 247 atoms): 48 to 526 s each on 16 vCPUs (AMD EPYC, Intel Xeon)."]}